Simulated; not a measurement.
{"series": "Adsorption of EtSH on hydroxylated Al₂O₃, beyond DFT", "what_changes": "its form and face", "about": "These values are gathered from the members' own records, and the series may have further members that aren't given here. A pair of members is compared in the methods that have both. The methods disagree on it if two put it in opposite orders, each by more than any stated margin, and it's otherwise too close to tell if one is within that margin. Signs are counted likewise. A percentage is null where the mean size is within the margin. Agreement between methods doesn't show that they're right.", "quantities": [{"quantity": "adsorption energy, in eV", "methods_and_checks": ["Plane-wave PAW DFT, with one adsorbate in a periodic slab's cell. A learned potential proposed the poses, r²SCAN+rVV10 relaxed the best, and the other functionals took its lowest structure, which they relaxed again on metals and left as it was elsewhere, so another form may be lower in them. Each value is for the lowest structure found in which the adsorbate stays whole, counted from the clean slab and the free adsorbate, and is negative for binding. A member that reacted in every start, or in effect in its lowest structure, is missing. Reactions weren't searched for and no barrier was calculated, so a member with no remark on a lower product may be only metastable too. Members can also differ in their cell, as each one's coverage shows, and unlike surfaces in their slab's thickness and in how fully they're ended. The methods beyond DFT are single points on r²SCAN+rVV10's structures. The RPA takes the whole slab and PBEsol's orbitals, and rSE adds renormalised single excitations. A CCSD(T)-corrected value is RPA+rSE's on the slab, or failing that r²SCAN+rVV10's, plus CCSD(T)'s difference from it on a capped cluster."], "members": [{"member": "hydroxylated α-Al₂O₃(0001), with 15.3 bridging OH per nm²", "note": "0.7 per nm²; hydrogen-bonded; in r²SCAN+rVV10 its class is unchecked against measurements; in RPA+rSE its class is unchecked against measurements", "RPA+rSE": -0.51, "RPA": -0.35, "r²SCAN+rVV10": -0.58, "rev-vdW-DF2": -0.53, "RPBE-D3": -0.6, "HSE06-D3": -0.66, "ωB97M-V": -0.55}, {"member": "amorphous Al₂O₃ with 7.2 OH per nm²", "note": "0.9 per nm²; S bonded to the surface's Al at 2.56 Å; counted from a metastable form of the clean slab; in r²SCAN+rVV10 its class is unchecked against measurements; in RPA+rSE its class is unchecked against measurements", "RPA+rSE": -0.81, "RPA": -0.61, "r²SCAN+rVV10": -0.85, "rev-vdW-DF2": -0.77, "RPBE-D3": -0.8, "HSE06-D3": -0.89, "ωB97M-V": -0.86}], "agreement": {"margin": 0.05, "all methods": {"on_each_member's_sign": {"agree": 2, "disagree": 0}, "on_each_pair's_order": {"agree": 1, "disagree": 0}}, "RPA against RPA+rSE": {"on_each_member's_sign": {"agree": 2, "disagree": 0}, "on_each_pair's_order": {"agree": 1, "disagree": 0}, "mean_difference": 0.18, "mean_absolute_difference_as_percent_of_the_mean_size": 27.3, "mean_absolute_difference_in_changes_between_members_as_percent_of_their_mean_size": 13.3}, "r²SCAN+rVV10 against RPA+rSE": {"on_each_member's_sign": {"agree": 2, "disagree": 0}, "on_each_pair's_order": {"agree": 1, "disagree": 0}, "mean_difference": -0.055, "mean_absolute_difference_as_percent_of_the_mean_size": 8.3, "mean_absolute_difference_in_changes_between_members_as_percent_of_their_mean_size": 10.0}, "rev-vdW-DF2 against RPA+rSE": {"on_each_member's_sign": {"agree": 2, "disagree": 0}, "on_each_pair's_order": {"agree": 1, "disagree": 0}, "mean_difference": 0.01, "mean_absolute_difference_as_percent_of_the_mean_size": 4.5, "mean_absolute_difference_in_changes_between_members_as_percent_of_their_mean_size": 20.0}, "RPBE-D3 against RPA+rSE": {"on_each_member's_sign": {"agree": 2, "disagree": 0}, "on_each_pair's_order": {"agree": 1, "disagree": 0}, "mean_difference": -0.04, "mean_absolute_difference_as_percent_of_the_mean_size": 7.6, "mean_absolute_difference_in_changes_between_members_as_percent_of_their_mean_size": 33.3}, "HSE06-D3 against RPA+rSE": {"on_each_member's_sign": {"agree": 2, "disagree": 0}, "on_each_pair's_order": {"agree": 1, "disagree": 0}, "mean_difference": -0.115, "mean_absolute_difference_as_percent_of_the_mean_size": 17.4, "mean_absolute_difference_in_changes_between_members_as_percent_of_their_mean_size": 23.3}, "ωB97M-V against RPA+rSE": {"on_each_member's_sign": {"agree": 2, "disagree": 0}, "on_each_pair's_order": {"agree": 1, "disagree": 0}, "mean_difference": -0.045, "mean_absolute_difference_as_percent_of_the_mean_size": 6.8, "mean_absolute_difference_in_changes_between_members_as_percent_of_their_mean_size": 3.3}}}]}